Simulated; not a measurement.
{"title": "S dissolved in Ni₂Si, between its sites and at its vacancies", "series": ["Light impurities in Ni₂Si, at Ni vacancies", "Light impurities in Ni₂Si, at Si vacancies", "Light impurities in Ni₂Si, between the sites", "S in silicides, at vacancies", "S in silicides, between the sites"], "method": "Plane-wave PAW DFT in VASP 6.6.1, in a neutral periodic cell of the ideal crystal, of fixed size, with no spin–orbit coupling. The supercells have no spin, though PBEsol tested the guest's main structures for a moment. The learned potentials PET-OMat-S 1.0 and PET-MAD-S 1.6 proposed structures and shaped the optimiser's steps, and give none of the values. r²SCAN relaxed them with quicker settings: a coarse 2×2×2 k-mesh, a smearing of 0.2 eV, a cutoff of 400 eV, and softer PAW datasets, some with fewer semicore shells. Those also gave the guest's force constants, by central differences with the host held still. Its final energies are single points at 500 eV, with the recommended or harder datasets, on a 6×6×5 mesh in the coarse mesh's density (Harris's energy), extrapolated from a smearing of 0.1 eV to none. For those each structure was given any symmetry that it had within 0.1 Å, and stretched to those datasets' lattice, which was relaxed at 800 eV. r²SCAN+rVV10, PBEsol and RPBE gave single points at those structures on the coarse mesh, stretched to each one's own lattice (for r²SCAN+rVV10 only to first order, by the pressure), and take r²SCAN's correction for the mesh and its force constants. Each relaxed its own gases and elements.", "search": "Each potential relaxed the guest from starts all over the crystal and within 2.8 Å of each vacancy, and shook the lowest forms. Forms with a neighbour of another element in the vacancy, and the guest at that neighbour's site, were also sought. r²SCAN screened the unlike low ones by single points, and relaxed the likeliest. A lower form can be missed, and the guest meets no other defect or guest. Twenty random cases were searched again, harder and from another seed but with the same potentials. They gave no lower interstitial, and one trap that was 0.04 eV lower. ", "definitions": "A solution energy is that of putting one guest atom in the crystal, in the lowest form found, and is positive where that costs energy. It's static unless it has the zero-point energies, of the guest and the gas alone. At a vacancy the guest may take the empty site or lie beside it, and the removed atom joins its own pure element (face-centred cubic Ni; diamond-cubic Si), so those energies are lower in a crystal that is poor in that element, and the sites are not for one equilibrium. A binding energy is that gained when an interstitial guest meets a vacancy that is already there. A solubility is the guests per host atom in equilibrium with 1 bar of each named gas, for an ideal gas and guests that don't meet. Above about −2 it only says how far the guest's activity must fall for the solution to be dilute, and any compound that the guest forms with the host would cap it. Values at a temperature count the guest's own harmonic vibrations and its equivalent places, but not the host's vibrations, expansion, melting or changes of phase, which can be worth a decade or two. A relaxation volume is the defect's swelling of the crystal at a fixed shape: the rise in the cell's pressure times its volume, over the bulk modulus for an even scaling of the perfect crystal. A free crystal's can differ much where the crystal is anisotropic or its atoms shift under pressure, and a small one even in sign. The strain energy is roughly what the even swelling would release, and hasn't been taken off.", "known_errors": "We found no sound measurement for this sort of guest and host, so these values are unchecked. In tests, a still finer mesh moved solution and binding energies by up to 0.07 eV (6%) in eight cases, harder datasets at 600 eV by up to 0.04 eV (1%) in six, and a self-consistent density moved five solution energies by up to 0.03 eV (1%). Seventeen metals' vacancies were within 3% of a second program's. The fine mesh's own correction can be 0.6 eV (20 to 60%), so the other methods, which borrow it, aren't wholly independent. The cell's size wasn't tested. Relaxation volumes come from the coarse mesh, and were up to 12% off for five interstitials, and probably about 20% for copper's vacancy, though one doubtful test gave 50%.", "doubts": ["Some of these results are doubtful; see the notes after them."], "host": {"name": "Ni₂Si", "structure": "Co₂Si type", "space_group": "Pnma (62)", "r²SCAN lattice constants, Å": [4.942, 3.697, 7.008], "r²SCAN bulk modulus, under a uniform stretch with no relaxation, GPa": 226, "supercell": "96 sites, about 10 Å or more from their images", "formation energy, eV per atom": {"r²SCAN": -0.54, "r²SCAN+rVV10": -0.55, "PBEsol": -0.63, "RPBE": -0.52}, "r²SCAN mean Bader charges, e": {"Ni": -0.29, "Si": 0.57}}, "forms": {"as an interstitial": {"solution energy, eV": {"from S₂ gas": {"static": {"r²SCAN": 3.84, "r²SCAN+rVV10": 3.73, "PBEsol": 3.39, "RPBE": 3.62}, "with zero-point energies": {"r²SCAN": 3.88, "r²SCAN+rVV10": 3.77, "PBEsol": 3.43, "RPBE": 3.66}}, "from H₂S, leaving H₂": {"static": {"r²SCAN": 4.66, "r²SCAN+rVV10": 4.55, "PBEsol": 4.35, "RPBE": 4.39}, "with zero-point energies": {"r²SCAN": 4.58, "r²SCAN+rVV10": 4.48, "PBEsol": 4.28, "RPBE": 4.32}}}, "agreement": "r²SCAN, r²SCAN+rVV10, PBEsol and RPBE put the static solution energy from S₂ gas from 3.39 to 3.84 eV, a spread of 12% of r²SCAN's value.", "log₁₀ of the solubility in this form": {"under S₂": {"100 °C": {"r²SCAN": -57.8, "r²SCAN+rVV10": -56.3, "PBEsol": -51.5, "RPBE": -54.8}, "400 °C": {"r²SCAN": -34.4, "r²SCAN+rVV10": -33.6, "PBEsol": -30.8, "RPBE": -32.8}, "800 °C": {"r²SCAN": -23.4, "r²SCAN+rVV10": -22.9, "PBEsol": -21.1, "RPBE": -22.4}}, "under H₂S and H₂": {"100 °C": {"r²SCAN": -65.7, "r²SCAN+rVV10": -64.2, "PBEsol": -61.4, "RPBE": -62.2}, "400 °C": {"r²SCAN": -37.7, "r²SCAN+rVV10": -36.9, "PBEsol": -35.3, "RPBE": -35.8}, "800 °C": {"r²SCAN": -24.6, "r²SCAN+rVV10": -24.1, "PBEsol": -23.0, "RPBE": -23.4}}}, "r²SCAN's lowest form": {"form": "The guest lies 1.6 Å from the nearest site, which is one of Si.", "guest's nearest atoms' distances, Å": {"Ni": [2.09, 2.09, 2.15, 2.15], "Si": [2.14, 2.14]}, "guest's Bader charge, e": -1.21, "guest's Bader volume, Å³": 13.8, "quanta of the guest's vibrations, meV": [34, 45, 52], "relaxation volume, Å³": 20.8, "strain energy of the fixed cell, eV": 0.3, "atoms around the guest (x y z from it, Å)": "Ni -0.19 -1.09 1.78; Ni 0.19 1.09 -1.78; Si -1.47 -1.07 -1.12; Si 1.47 1.07 1.12; Ni -1.87 0.97 0.42; Ni 1.87 -0.97 -0.42; Si -1.09 2.77 -0.83; Si 1.09 -2.77 0.83; Ni -0.21 2.75 1.42; Ni 0.21 -2.75 -1.42; Si -1.45 0.92 2.72; Si 1.45 -0.92 -2.72; Ni -1.65 -2.76 0.41; Ni 1.65 2.76 -0.41; Ni -2.29 0.90 -2.14; Ni 2.29 -0.90 2.14; Ni -0.81 -0.94 -3.19; Ni 0.81 0.94 3.19"}, "other low forms": [{"static energy over that form, eV": {"r²SCAN": 0.08, "r²SCAN+rVV10": 0.08, "PBEsol": 0.01, "RPBE": 0.11}, "in r²SCAN": {"form": "The guest lies 1.54 Å from the nearest site, which is one of Si.", "guest's nearest atoms' distances, Å": {"Ni": [2.06, 2.07, 2.14, 2.19, 2.23], "Si": [2.08, 2.63]}, "guest's Bader charge, e": -1.08, "guest's Bader volume, Å³": 13.3, "quanta of the guest's vibrations, meV": [45, 47, 54], "relaxation volume, Å³": 20.6, "strain energy of the fixed cell, eV": 0.29, "atoms around the guest (x y z from it, Å)": "Ni -0.62 -1.95 -0.18; Ni 1.80 0.33 0.97; Si -1.47 0.30 1.44; Ni 0.73 0.50 -1.95; Ni -0.39 2.15 -0.12; Ni -1.85 0.24 -1.22; Si 2.01 -1.66 -0.35; Ni 0.22 -1.68 2.41; Si -0.47 -1.60 -2.47; Si 2.02 2.15 -0.46; Ni 0.24 2.09 2.42; Si -0.73 2.14 -2.40; Ni 3.17 0.22 -1.09; Ni -2.27 -1.73 1.84; Si 1.34 0.21 3.18; Si -3.04 -1.66 -0.42"}}, {"static energy over that form, eV": {"r²SCAN": 0.16, "r²SCAN+rVV10": 0.16, "PBEsol": 0.1, "RPBE": 0.15}, "in r²SCAN": {"form": "The guest lies 1.04 Å from the nearest site, which is one of Si. Site with no atom of its own within 0.7 Å: Si (1.0 Å from the guest). An atom of Si (2.0 Å from the guest) lies off the sites, or shares one.", "guest's nearest atoms' distances, Å": {"Ni": [2.03, 2.1, 2.16, 2.18], "Si": [2.05, 2.48]}, "guest's Bader charge, e": -1.05, "guest's Bader volume, Å³": 13.6, "quanta of the guest's vibrations, meV": [40, 50, 57], "relaxation volume, Å³": 21.4, "strain energy of the fixed cell, eV": 0.32, "atoms around the guest (x y z from it, Å)": "Ni 0.76 -0.15 1.87; Si 1.44 -0.24 -1.43; Ni -0.53 2.03 -0.11; Ni -1.89 -0.11 -1.04; Ni -0.49 -2.12 -0.04; Si -2.02 -0.13 1.43; Ni 2.02 1.75 0.57; Ni 2.02 -1.97 0.50; Ni 1.47 1.88 -1.98; Ni -0.06 -0.11 -3.10; Ni -1.11 1.69 2.44; Si -1.31 1.76 -2.32; Si -1.25 -1.98 -2.30; Ni 1.30 -2.26 -2.03; Ni -1.08 -1.94 2.46; Si 3.17 -0.12 1.34; Ni -2.96 1.75 0.61"}}]}, "at the Ni vacancy": {"site": "Ni has 2 kinds of site, and its lowest vacancy found is on the Wyckoff site 4c alone, and on another site 4c with the guest, so the binding energy includes that move.", "lone vacancy's formation energy, eV": {"r²SCAN": 1.18, "r²SCAN+rVV10": 1.23, "PBEsol": 1.28, "RPBE": 1.16}, "solution energy, with the making of the vacancy, eV": {"from S₂ gas": {"static": {"r²SCAN": 2.62, "r²SCAN+rVV10": 2.44, "PBEsol": 2.18, "RPBE": 2.82}, "with zero-point energies": {"r²SCAN": 2.66, "r²SCAN+rVV10": 2.48, "PBEsol": 2.22, "RPBE": 2.85}}, "from H₂S, leaving H₂": {"static": {"r²SCAN": 3.44, "r²SCAN+rVV10": 3.26, "PBEsol": 3.15, "RPBE": 3.59}, "with zero-point energies": {"r²SCAN": 3.36, "r²SCAN+rVV10": 3.18, "PBEsol": 3.07, "RPBE": 3.51}}}, "binding energy, eV": {"static": {"r²SCAN": 2.4, "r²SCAN+rVV10": 2.52, "PBEsol": 2.49, "RPBE": 1.96}, "with zero-point energies": {"r²SCAN": 2.41, "r²SCAN+rVV10": 2.53, "PBEsol": 2.5, "RPBE": 1.97}}, "agreement": "r²SCAN, r²SCAN+rVV10, PBEsol and RPBE put the static binding energy from 1.96 to 2.52 eV, a spread of 23% of r²SCAN's value.", "log₁₀ of the vacancies per host atom that would trap half of the guests": {"100 °C": {"r²SCAN": -33.0, "r²SCAN+rVV10": -34.7, "PBEsol": -34.0, "RPBE": -27.2}, "400 °C": {"r²SCAN": -18.5, "r²SCAN+rVV10": -19.4, "PBEsol": -19.0, "RPBE": -15.3}, "800 °C": {"r²SCAN": -11.7, "r²SCAN+rVV10": -12.3, "PBEsol": -12.0, "RPBE": -9.7}}, "in r²SCAN": {"form": "The guest is on a site of Si, 0.3 Å from its centre. An atom of Si (3.0 Å from the guest) stands on a site of Ni.", "guest's nearest atoms' distances, Å": {"Ni": [2.12, 2.2, 2.3, 2.3, 2.31, 2.31, 2.38, 2.38]}, "guest's Bader charge, e": -0.67, "guest's Bader volume, Å³": 13.0, "quanta of the guest's vibrations, meV": [33, 33, 45], "relaxation volume, Å³": 5.0, "strain energy of the fixed cell, eV": 0.02, "atoms around the guest (x y z from it, Å)": "Ni -0.39 0.00 -2.09; Ni 2.11 0.00 0.65; Ni -1.41 -1.78 -0.37; Ni -1.41 1.78 -0.37; Ni 0.26 1.69 1.55; Ni 0.26 -1.69 1.55; Ni 1.12 -1.83 -1.03; Ni 1.12 1.83 -1.03; Si 2.48 0.00 -1.65; Si -0.97 0.00 2.84; Ni -2.97 0.00 0.61; Si -2.70 0.00 -1.66; Ni 1.43 0.00 3.14; Si -2.26 -1.86 1.84; Si -2.26 1.86 1.84"}}, "at the Si vacancy": {"lone vacancy's formation energy, eV": {"r²SCAN": 2.07, "r²SCAN+rVV10": 2.19, "PBEsol": 2.38, "RPBE": 1.83}, "solution energy, with the making of the vacancy, eV": {"from S₂ gas": {"static": {"r²SCAN": 1.27, "r²SCAN+rVV10": 1.11, "PBEsol": 1.07, "RPBE": 1.51}, "with zero-point energies": {"r²SCAN": 1.3, "r²SCAN+rVV10": 1.14, "PBEsol": 1.1, "RPBE": 1.54}}, "from H₂S, leaving H₂": {"static": {"r²SCAN": 2.09, "r²SCAN+rVV10": 1.93, "PBEsol": 2.03, "RPBE": 2.28}, "with zero-point energies": {"r²SCAN": 2.0, "r²SCAN+rVV10": 1.84, "PBEsol": 1.95, "RPBE": 2.2}}}, "binding energy, eV": {"static": {"r²SCAN": 4.64, "r²SCAN+rVV10": 4.8, "PBEsol": 4.7, "RPBE": 3.94}, "with zero-point energies": {"r²SCAN": 4.65, "r²SCAN+rVV10": 4.82, "PBEsol": 4.71, "RPBE": 3.95}}, "agreement": "r²SCAN, r²SCAN+rVV10, PBEsol and RPBE put the static binding energy from 3.94 to 4.80 eV, a spread of 19% of r²SCAN's value.", "log₁₀ of the vacancies per host atom that would trap half of the guests": {"100 °C": {"r²SCAN": -63.4, "r²SCAN+rVV10": -65.6, "PBEsol": -64.0, "RPBE": -54.0}, "400 °C": {"r²SCAN": -35.4, "r²SCAN+rVV10": -36.6, "PBEsol": -35.6, "RPBE": -30.2}, "800 °C": {"r²SCAN": -22.3, "r²SCAN+rVV10": -23.1, "PBEsol": -22.4, "RPBE": -19.1}}, "in r²SCAN": {"form": "The guest is on a site of Si, 0.12 Å from its centre.", "guest's nearest atoms' distances, Å": {"Ni": [2.21, 2.24, 2.25, 2.25, 2.3, 2.3, 2.36, 2.56, 2.56]}, "guest's Bader charge, e": -0.67, "guest's Bader volume, Å³": 13.0, "quanta of the guest's vibrations, meV": [29, 35, 38], "relaxation volume, Å³": 1.9, "strain energy of the fixed cell, eV": 0.0, "atoms around the guest (x y z from it, Å)": "Ni 2.18 0.00 0.38; Ni -0.31 0.00 -2.21; Ni 0.50 1.82 1.21; Ni 0.50 -1.82 1.21; Ni -1.37 -1.77 -0.55; Ni -1.37 1.77 -0.55; Ni -0.96 0.00 2.15; Ni 1.14 -1.88 -1.31; Ni 1.14 1.88 -1.31; Ni -2.95 0.00 0.40; Si 2.44 0.00 -1.92; Si -2.63 0.00 -1.89; Ni 1.53 0.00 2.89; Si -2.30 -1.84 1.65; Si -2.30 1.84 1.65"}}}, "notes_on_the_results": {"doubts": ["The fixed cell holds 0.30 eV of strain with the lowest interstitial, and in a larger one its energy would probably be lower by half of that or more."]}, "run_times": ["a perfect crystal, relaxed in r²SCAN in VASP, 4 runs (1 to 12 atoms): 64 to 1,853 s each on 32 vCPUs (AMD EPYC, Intel Xeon).", "a perfect crystal, relaxed in PBEsol in VASP, 3 runs (1 to 12 atoms): 35 to 659 s each on 32 vCPUs (AMD EPYC, Intel Xeon).", "a perfect crystal, relaxed in RPBE in VASP, 3 runs (1 to 12 atoms): 33 to 1,436 s each on 32 vCPUs (AMD EPYC, Intel Xeon).", "a perfect crystal, relaxed in r²SCAN+rVV10 in VASP, 3 runs (1 to 12 atoms): 77 to 718 s each on 32 vCPUs (AMD EPYC, Intel Xeon).", "a reference gas, relaxed in r²SCAN in VASP, with its vibrations, 3 runs (2 to 3 atoms): 197 to 384 s each on 16 vCPUs (AMD EPYC).", "a reference gas, relaxed in PBEsol in VASP, with its vibrations, 3 runs (2 to 3 atoms): 159 to 232 s each on 16 vCPUs (AMD EPYC).", "a reference gas, relaxed in RPBE in VASP, with its vibrations, 3 runs (2 to 3 atoms): 90 to 222 s each on 16 vCPUs (AMD EPYC, Intel Xeon).", "a reference gas, relaxed in r²SCAN+rVV10 in VASP, with its vibrations, 3 runs (2 to 3 atoms): 550 to 1,131 s each on 16 vCPUs (AMD EPYC, Intel Xeon).", "single points in r²SCAN and r²SCAN+rVV10 in VASP, with Bader charges by critic2, and r²SCAN's levels on the fine mesh, 14 runs (95 to 97 atoms): 2,803 to 9,670 s each on 32 vCPUs (AMD EPYC, Intel Xeon).", "a PBEsol single point in VASP, on the coarse mesh, 14 runs (95 to 97 atoms): 372 to 742 s each on 16 vCPUs (AMD EPYC, Intel Xeon).", "a RPBE single point in VASP, on the coarse mesh, 14 runs (95 to 97 atoms): 372 to 745 s each on 16 vCPUs (AMD EPYC, Intel Xeon).", "a search for forms and paths with the learned potential PET-OMat-S 1.0, which only proposes structures (97 atoms): 820 s on 8 vCPUs (AMD EPYC).", "a search for forms and paths with the learned potential PET-MAD-S 1.6, which only proposes structures (97 atoms): 1,048 s on 8 vCPUs (Intel Xeon).", "the choice of the next runs, with any further paths from the learned potential PET-OMat-S 1.0, 21 runs: 2 to 171 s each on 4 vCPUs (AMD EPYC).", "a r²SCAN single point in VASP, to screen a proposed structure, 149 runs (95 to 97 atoms): 343 to 1,978 s each on 16 vCPUs (AMD EPYC, Intel Xeon).", "a r²SCAN relaxation in VASP, with the guest's force constants, 9 runs (96 to 97 atoms): 1,058 to 2,585 s each on 32 vCPUs (AMD EPYC).", "a r²SCAN search for a saddle in VASP, with the guest's force constants and a descent to its ends, 10 runs (97 atoms): 1,726 to 12,428 s each on 32 vCPUs (AMD EPYC, Intel Xeon).", "a r²SCAN search for a saddle in VASP, from an elastic band, with the guest's force constants and a descent to its ends, 3 runs (97 atoms): 5,199 to 17,917 s each on 32 vCPUs (AMD EPYC).", "PBEsol single points in VASP, with and without spin, 4 runs (96 to 97 atoms): 913 to 1,488 s each on 16 vCPUs (AMD EPYC).", "a search for single sites' forms with the learned potential PET-MAD-S 1.6, which only proposes structures, 2 runs (95 atoms): 333 to 685 s each on 4 vCPUs (AMD EPYC).", "a search for single sites' forms with the learned potential PET-OMat-S 1.0, which only proposes structures, 2 runs (95 atoms): 196 to 494 s each on 4 vCPUs (AMD EPYC).", "a r²SCAN relaxation in VASP, 4 runs (95 atoms): 581 to 1,068 s each on 32 vCPUs (AMD EPYC, Intel Xeon).", "a search for the guest's forms at a vacancy with the learned potential PET-OMat-S 1.0, which only proposes structures, 4 runs (96 atoms): 97 to 415 s each on 8 vCPUs (AMD EPYC, Intel Xeon).", "a search for the guest's forms at a vacancy with the learned potential PET-MAD-S 1.6, which only proposes structures, 2 runs (96 atoms): 276 to 397 s each on 8 vCPUs (AMD EPYC)."]}